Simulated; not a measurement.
{"subject": "Diffusion of the Al interstitial along the Σ11 (113)[1-10] symmetric tilt boundary of Al3Sc (L12)", "series": ["Interstitials diffusing along the Σ11 (113)[1-10] symmetric tilt boundary of Al3Sc (L12), in which the moving element changes", "Diffusion of the Al interstitial along grain boundaries of Al3Sc (L12), in which the boundary changes"], "method": "Plane-wave PAW r²SCAN, at a cutoff of 330 eV, with no spin–orbit coupling, zero-point energy, tunnelling or entropy. The periodic cell has 176 sites and one defect, 10.0 Å from its images. Its size is fixed, as are the atoms at its second boundary, 13.8 Å away. The perfect crystal's cell has 108 sites, and meshes that are about as dense. A learned potential proposed the defect's forms and the hops between them, some of several atoms at once, within about 4.5 Å of the boundary. An optimiser of ours then relaxed on r²SCAN's forces the forms that might be lowest, and the forms and saddles of the lowest routes, aiming at 0.03 eV/Å, on 4 k-points and with a Gaussian smearing of 0.25 eV. Those runs had no spin. Each relaxed hop was traced from end to end, in steps that move no atom by more than about 1 Å, so a short one may have no points but its ends and its top. No frequencies were calculated. Each energy is a single point on 18 k-points, with a search for lower electronic states, extrapolated from a smearing of 0.15 eV. There the program solves a few k-points and interpolates to the rest, and the search's trials take a coarser mesh. The other methods are such single points on r²SCAN's deciding structures, on 18 k-points, scaled to their own volume of Al3Sc: PBEsol (300 eV, lengths × 0.9961) and RPBE (300 eV, lengths × 1.0128). Lengths, charges and moments are r²SCAN's. A route is a chain of hops that carries the defect on without end, at least partly along the named direction, and its migration barrier is its highest point over that defect's lowest form. Forms with Al on the other element's site, beside an extra atom of that, were sought too, and a barrier counts from one if it's lowest. Hops to them weren't sought systematically, though any that turned up count, and that atom wasn't followed away. The clean boundary has the crystal's composition, and a strongly bound defect may mean that a real one doesn't. Each migration barrier counts from the lowest state in its own cell, so where the boundary binds the mover it can have a higher one than the crystal and still carry more.", "known_errors": "In random cases without a gap, a second search, twice as hard and on another potential, changed the easiest direction's value by 0.03 eV on average (2% of the mean value), and by over 0.1 eV in 4 of 32, and the other direction's by 0.02 eV on average (1% of the mean value), and by over 0.1 eV in 3 of 32. In tests, mostly of metals' grain boundaries, a new search in a cell of about twice the area changed the easiest direction's value by 0.15 eV on average (8% of the mean value), and by over 0.1 eV in 7 of 12, and the other direction's by 0.13 eV on average (6% of the mean value), and by over 0.1 eV in 3 of 11. One ordered boundary or interface at 0 K isn't a real one, which is more disordered and has many routes.", "lab_check": "Too few measurements could be compared to pass or fail our migration barriers in conducting compounds. The mean error of r²SCAN was 1.56 eV for 3 loosely measured activation energies of guests in films of TiN (205% of their size, with all of ours too high). Such measurements disagree widely, and a film may have open gaps between its grains.", "clean_boundary": {"method": "r²SCAN", "crystal": "L12", "sigma": 11, "disorientation_deg": 50.48, "energy_J_m2": 0.538, "excess_volume_A": 0.29, "work_of_separation_J_m2": 2.57, "roomiest_hole_radius_A": 2.23, "roomiest_hole_radius_in_the_bulk_A": 2.04, "repeat_in_coincidence_cells": 1, "found_by": "A search of 1,468 trials on interatomic potentials, ranked by the learned PET-MAD, varied the grains' slide, the boundary's number of atoms and its repeat, at the crystal's composition. r²SCAN relaxed the lowest candidates, and this is the lowest of those that ended soundly, or the simplest that ties with it."}, "in_the_perfect_crystal": [{"defect": "the Al interstitial", "searched": {"PET-MAD": {"starts": 114, "forms": 3, "paths": 89}, "r²SCAN": {"forms": 3, "paths": 1, "further_tops_looked_at": 4}}, "forms": [{"form": "A", "atoms_between_sites": ["Al"], "Al_atom_farthest_off_a_site": {"neighbours_A": {"Al": [2.52, 2.53, 2.53, 2.53, 2.53, 2.53]}, "next_atom_beyond_those_A": 3.45, "Voronoi_volume_A3": 15.5, "from_the_nearest_Al_site_A": 2.01}, "host_atoms_well_off_their_sites": 1, "over_the_lowest_form_eV": {"r²SCAN": 0.0}}, {"form": "B", "atoms_between_sites": ["Al", "Al"], "Al_atom_farthest_off_a_site": {"neighbours_A": {"Al": [2.42, 2.52, 2.52, 2.52, 2.52, 2.87], "Sc": [3.02, 3.02, 3.02, 3.02]}, "next_atom_beyond_those_A": 4.1, "Voronoi_volume_A3": 14.9, "from_the_nearest_Al_site_A": 1.23}, "host_atoms_well_off_their_sites": 2, "over_the_lowest_form_eV": {"r²SCAN": 0.07}}, {"form": "C", "atoms_between_sites": ["Al", "Al"], "Al_atom_farthest_off_a_site": {"neighbours_A": {"Al": [2.18, 2.56, 2.56, 2.64, 2.65], "Sc": [2.35]}, "next_atom_beyond_those_A": 2.88, "Voronoi_volume_A3": 14.4, "from_the_nearest_Al_site_A": 1.09, "Bader_charge_e": -0.7}, "host_atoms_well_off_their_sites": 2, "over_the_lowest_form_eV": {"r²SCAN": 2.85}}], "main_hops": [{"hop": 1, "between_forms": ["B", "A"], "atoms_that_move_A": [["Al", 0.82]], "Al_at_the_top": {"neighbours_A": {"Al": [2.42, 2.52, 2.52, 2.52, 2.52, 2.87], "Sc": [3.02, 3.02, 3.02, 3.02]}, "next_atom_beyond_those_A": 4.1, "Voronoi_volume_A3": 14.9}, "top": "Its higher end, as no barrier was found between the two.", "top_over_its_two_ends_eV": {"r²SCAN": [0.0, 0.07]}, "top_over_the_lowest_form_eV": {"r²SCAN": 0.07}}], "lowest_route_in_any_direction": {"hops_in_a_repeat": 2, "repeat_A": 4.09, "highest_hop": 1, "migration_barrier_eV": {"r²SCAN": 0.07, "PBEsol": 0.04, "RPBE": 0.05}}}], "at_the_boundary": [{"defect": "the Al interstitial", "searched": {"PET-MAD": {"starts": 294, "forms": 14, "paths": 259}, "r²SCAN": {"forms": 6, "paths": 8, "further_tops_looked_at": 19}}, "forms": [{"form": "A", "atoms_between_sites": ["Al", "Al", "Al"], "Al_atom_farthest_off_a_site": {"height_A": 0.0, "neighbours_A": {"Al": [2.43, 2.43, 2.53, 2.53]}, "next_atom_beyond_those_A": 3.08, "Voronoi_volume_A3": 17.0, "from_the_nearest_Al_site_A": 1.53}, "host_atoms_well_off_their_sites": 3, "over_the_lowest_form_eV": {"r²SCAN": 0.0}}, {"form": "B", "atoms_between_sites": ["Al"], "Al_atom_farthest_off_a_site": {"height_A": 0.0, "neighbours_A": {"Al": [2.46, 2.46, 2.48, 2.48, 2.48, 2.48, 3.19], "Sc": [2.79, 2.79]}, "next_atom_beyond_those_A": 4.04, "Voronoi_volume_A3": 13.5, "from_the_nearest_Al_site_A": 2.1}, "host_atoms_well_off_their_sites": 1, "over_the_lowest_form_eV": {"r²SCAN": 0.08}}, {"form": "C", "atoms_between_sites": ["Al"], "Al_atom_farthest_off_a_site": {"height_A": 0.92, "neighbours_A": {"Al": [2.48, 2.48, 2.51, 2.56, 2.57, 2.89, 2.89]}, "next_atom_beyond_those_A": 3.25, "Voronoi_volume_A3": 15.7, "from_the_nearest_Al_site_A": 1.89}, "host_atoms_well_off_their_sites": 1, "over_the_lowest_form_eV": {"r²SCAN": 0.34}}, {"form": "D", "atoms_between_sites": ["Al"], "Al_atom_farthest_off_a_site": {"height_A": 2.13, "neighbours_A": {"Al": [2.5, 2.5, 2.57, 2.58, 2.6, 2.65]}, "next_atom_beyond_those_A": 3.18, "Voronoi_volume_A3": 15.9, "from_the_nearest_Al_site_A": 1.86}, "host_atoms_well_off_their_sites": 1, "over_the_lowest_form_eV": {"r²SCAN": 0.79}}, {"form": "E", "atoms_between_sites": ["Al", "Al"], "Al_atom_farthest_off_a_site": {"height_A": 2.07, "neighbours_A": {"Al": [2.49, 2.51, 2.57, 2.6, 2.6, 2.63]}, "next_atom_beyond_those_A": 3.12, "Voronoi_volume_A3": 15.9, "from_the_nearest_Al_site_A": 1.82}, "host_atoms_well_off_their_sites": 1, "over_the_lowest_form_eV": {"r²SCAN": 0.79}}], "main_hops": [{"hop": 1, "between_forms": ["C", "D"], "atoms_that_move_A": [["Al", 1.39], ["Al", 1.31]], "Al_at_the_top": {"height_A": 2.13, "neighbours_A": {"Al": [2.5, 2.5, 2.57, 2.58, 2.6, 2.65]}, "next_atom_beyond_those_A": 3.18, "Voronoi_volume_A3": 15.9}, "top": "Its higher end, as no barrier was found between the two.", "top_over_its_two_ends_eV": {"r²SCAN": [0.45, 0.0]}, "top_over_the_lowest_form_eV": {"r²SCAN": 0.79}}, {"hop": 2, "between_forms": ["A", "C"], "atoms_that_move_A": [["Al", 1.83], ["Al", 1.83], ["Al", 0.92]], "Al_at_the_top": {"height_A": 0.21, "neighbours_A": {"Al": [2.46, 2.49, 2.55, 2.63, 2.68, 2.75, 2.87, 2.91]}, "next_atom_beyond_those_A": 3.37, "Voronoi_volume_A3": 15.7}, "top_over_its_two_ends_eV": {"r²SCAN": [0.79, 0.45]}, "top_over_the_lowest_form_eV": {"r²SCAN": 0.79}}, {"hop": 3, "between_forms": ["C", "E"], "atoms_that_move_A": [["Al", 1.28], ["Al", 1.2]], "Al_at_the_top": {"height_A": 2.07, "neighbours_A": {"Al": [2.49, 2.51, 2.57, 2.6, 2.6, 2.63]}, "next_atom_beyond_those_A": 3.12, "Voronoi_volume_A3": 15.9}, "top": "Its higher end, as no barrier was found between the two.", "top_over_its_two_ends_eV": {"r²SCAN": [0.45, 0.0]}, "top_over_the_lowest_form_eV": {"r²SCAN": 0.79}}, {"hop": 4, "between_forms": ["C", "D"], "atoms_that_move_A": [["Al", 1.69], ["Al", 1.58]], "Al_at_the_top": {"height_A": 2.05, "neighbours_A": {"Al": [2.5, 2.51, 2.56, 2.6, 2.6, 2.63]}, "next_atom_beyond_those_A": 3.13, "Voronoi_volume_A3": 15.9}, "top_over_its_two_ends_eV": {"r²SCAN": [0.46, 0.01]}, "top_over_the_lowest_form_eV": {"r²SCAN": 0.8}}, {"hop": 5, "between_forms": ["A", "E"], "atoms_that_move_A": [["Al", 1.79], ["Al", 1.61], ["Al", 1.4], ["Al", 0.83]], "Al_at_the_top": {"height_A": 2.85, "neighbours_A": {"Al": [2.46, 2.52, 2.56, 2.57, 2.59, 3.0], "Sc": [2.84, 2.98, 3.02, 3.03]}, "next_atom_beyond_those_A": 3.99, "Voronoi_volume_A3": 15.2}, "top_over_its_two_ends_eV": {"r²SCAN": [0.84, 0.05]}, "top_over_the_lowest_form_eV": {"r²SCAN": 0.84}}], "lowest_route_along_[1-10]": {"hops_in_a_repeat": 2, "repeat_A": {"[1-10]": 5.78, "[33-2]": 0.0}, "highest_hop": 4, "migration_barrier_eV": {"r²SCAN": 0.8, "PBEsol": 0.71, "RPBE": 0.74}}, "lowest_route_along_[33-2]": {"hops_in_a_repeat": 3, "repeat_A": {"[1-10]": 2.89, "[33-2]": 9.58}, "highest_hop": 5, "migration_barrier_eV": {"r²SCAN": 0.84, "PBEsol": 0.75, "RPBE": 0.78}}}], "result": {"in the perfect crystal": {"migration_barrier_eV": {"r²SCAN": 0.07, "PBEsol": 0.04, "RPBE": 0.05}}, "along [1-10]": {"migration_barrier_eV": {"r²SCAN": 0.8, "PBEsol": 0.71, "RPBE": 0.74}}, "along [33-2]": {"migration_barrier_eV": {"r²SCAN": 0.84, "PBEsol": 0.75, "RPBE": 0.78}}, "segregation_energy_eV_negative_if_bound": {"r²SCAN": -1.59, "PBEsol": -1.48, "RPBE": -1.47}, "easiest_top_over_the_lowest_state_in_the_perfect_crystal_eV": {"r²SCAN": -0.79, "PBEsol": -0.77, "RPBE": -0.73}, "easiest_direction_less_the_perfect_crystal_eV": {"r²SCAN": 0.72, "PBEsol": 0.67, "RPBE": 0.68}, "agreement": "The methods agree on the sign. In r²SCAN, PBEsol and RPBE the migration barrier is higher along the boundary. They span 0.05 eV, or 7% of the largest.", "with_the_segregation_energy_counted": {"about": "That difference plus the segregation energy is the change in the activation energy of the flux that this defect carries, while it's dilute and in equilibrium with the perfect crystal. A strongly bound one soon fills its sites, and then gains less. Another defect may carry more.", "easiest_direction_less_the_perfect_crystal_eV": {"r²SCAN": -0.86, "PBEsol": -0.81, "RPBE": -0.79}, "agreement": "The methods agree on the sign. In r²SCAN, PBEsol and RPBE that flux has a lower activation energy along the boundary. They span 0.07 eV, or 8% of the largest."}, "log10_rates": {"about": "The common logarithm of (kT/h) exp(−E/kT), per second, with that migration barrier as E. The prefactor is assumed, and entropies and correlation are left out, so it may be off by a few powers of ten. It's for a defect that is already there.", "at_100_C": {"easiest direction": {"r²SCAN": 2.1, "PBEsol": 3.3, "RPBE": 2.9, "spread": 1.2}, "perfect crystal": {"r²SCAN": 11.9, "PBEsol": 12.4, "RPBE": 12.2, "spread": 0.5}}, "at_400_C": {"easiest direction": {"r²SCAN": 7.2, "PBEsol": 7.8, "RPBE": 7.6, "spread": 0.6}, "perfect crystal": {"r²SCAN": 12.6, "PBEsol": 12.8, "RPBE": 12.8, "spread": 0.2}}}}, "structures": {"of": "the Al interstitial, at the boundary, relaxed in r²SCAN", "cell_A": [[11.5587, 0.0, 0.0], [-2.8897, 9.584, 0.0], [0.0, 0.0, 27.6791]], "boundary_at_z_A": 13.84, "symbols": "Sc Sc Sc Sc Sc Sc Al Al Al Al Al Al Al Al Al Al Al Al Al Al Al Al Al Al Sc Sc Sc Sc Sc Sc Sc Sc Sc Sc Sc Sc Sc Sc Sc Sc Sc Sc Sc Sc Sc Sc Sc Sc Sc Sc Sc Sc Sc Sc Sc Sc Sc Sc Sc Sc Sc Sc Al Al Al Al Al Al Al Al Al Al Al Al Al Al Al Al Al Al Al Al Al Al Al Al Al Al Al Al Al Al Al Al Al Al Al Al Al Al Al Al Al Al Al Al Al Al Al Al Al Al Al Al Al Al Al Al Al Al Al Al Al Al Al Al Al Al Al Al Al Al Al Al Al Al Al Al Al Al Al Al Al Al Al Al Al Al Al Al Al Al Al Al Al Al Al Al Al Al Al Al Al Al Al Al Al Al Al Al Al Al Al Al Al Al Al", "lowest_form_A": [[7.22, 4.83, 0.0], [4.34, 7.4, 1.47], [4.34, 7.4, 26.21], [13.0, 4.83, 0.0], [10.11, 7.4, 1.47], [10.11, 7.4, 26.21], [8.64, 9.56, 0.0], [4.34, 4.7, 0.0], [5.81, 9.56, 0.0], [2.9, 2.57, 1.35], [5.77, 2.57, 1.35], [7.22, 7.4, 1.39], [7.22, 7.4, 26.29], [5.77, 2.57, 26.32], [2.9, 2.57, 26.32], [14.42, 9.56, 0.0], [10.11, 4.7, 0.0], [11.59, 9.56, 0.0], [8.68, 2.57, 1.35], [11.55, 2.57, 1.35], [13.0, 7.4, 1.39], [13.0, 7.4, 26.29], [11.55, 2.57, 26.32], [8.68, 2.57, 26.32], [4.34, 0.41, 2.6], [1.44, 3.05, 3.82], [4.34, 5.67, 5.02], [7.22, 8.29, 6.28], [1.44, 1.31, 7.46], [4.35, 3.94, 8.75], [7.22, 6.53, 9.98], [4.34, 9.18, 11.19], [4.23, 2.17, 12.34], [1.45, 4.6, 13.84], [4.22, 2.17, 15.34], [4.34, 9.18, 16.48], [7.22, 6.53, 17.7], [4.35, 3.94, 18.93], [1.44, 1.31, 20.22], [7.22, 8.28, 21.4], [4.33, 5.67, 22.66], [1.44, 3.05, 23.86], [4.34, 0.41, 25.08], [10.11, 0.41, 2.6], [7.22, 3.05, 3.82], [10.11, 5.67, 5.02], [13.0, 8.29, 6.28], [7.22, 1.32, 7.51], [10.09, 3.95, 8.75], [13.01, 6.57, 9.96], [10.11, 9.27, 11.3], [10.22, 2.17, 12.33], [7.22, 4.74, 13.84], [10.22, 2.17, 15.34], [10.11, 9.27, 16.38], [13.01, 6.57, 17.72], [10.09, 3.95, 18.93], [7.22, 1.32, 20.17], [13.0, 8.28, 21.4], [10.11, 5.67, 22.66], [7.22, 3.05, 23.86], [10.11, 0.41, 25.08], [5.79, 5.19, 2.54], [2.88, 5.19, 2.54], [1.44, 0.47, 2.54], [4.34, 3.05, 3.8], [5.78, 7.85, 3.84], [2.89, 7.85, 3.84], [7.22, 5.67, 5.02], [5.79, 0.88, 5.04], [2.89, 0.87, 5.04], [2.89, 3.51, 6.28], [5.78, 3.5, 6.27], [4.34, 8.28, 6.29], [4.35, 1.33, 7.45], [5.78, 6.1, 7.5], [2.89, 6.1, 7.5], [2.88, 8.73, 8.74], [5.8, 8.73, 8.74], [1.44, 3.91, 8.8], [5.79, 1.76, 9.97], [3.0, 1.66, 9.82], [4.35, 6.58, 9.97], [7.21, 9.1, 11.24], [5.79, 4.38, 11.27], [3.02, 4.57, 11.26], [1.44, 1.52, 13.84], [2.89, 7.04, 12.49], [5.76, 7.01, 12.48], [-0.31, -0.31, 13.84], [4.34, 4.87, 13.84], [3.2, -0.28, 13.84], [5.76, 7.01, 15.2], [2.89, 7.04, 15.19], [1.45, 2.58, 16.02], [3.01, 4.57, 16.42], [5.79, 4.38, 16.41], [7.21, 9.1, 16.44], [4.35, 6.58, 17.71], [3.0, 1.66, 17.86], [5.79, 1.76, 17.71], [1.44, 3.91, 18.88], [2.88, 8.73, 18.94], [5.79, 8.73, 18.94], [5.78, 6.1, 20.18], [2.89, 6.1, 20.18], [4.35, 1.33, 20.23], [4.33, 8.28, 21.38], [2.89, 3.51, 21.4], [5.78, 3.5, 21.4], [5.79, 0.87, 22.64], [2.89, 0.88, 22.64], [7.22, 5.67, 22.66], [2.89, 7.85, 23.84], [5.78, 7.85, 23.84], [4.34, 3.05, 23.88], [1.44, 0.47, 25.14], [2.88, 5.19, 25.14], [5.79, 5.19, 25.14], [11.57, 5.19, 2.54], [8.66, 5.19, 2.54], [7.22, 0.47, 2.54], [10.11, 3.05, 3.8], [11.56, 7.85, 3.84], [8.66, 7.85, 3.84], [13.0, 5.67, 5.02], [11.56, 0.88, 5.04], [8.66, 0.88, 5.04], [8.66, 3.5, 6.27], [11.56, 3.51, 6.28], [10.11, 8.27, 6.29], [10.1, 1.32, 7.45], [11.56, 6.1, 7.5], [8.66, 6.1, 7.5], [8.67, 8.71, 8.75], [11.55, 8.71, 8.74], [7.22, 3.92, 8.77], [11.45, 1.66, 9.82], [8.66, 1.75, 9.97], [10.1, 6.6, 9.98], [13.02, 9.11, 11.23], [11.43, 4.56, 11.24], [8.65, 4.37, 11.26], [7.23, 2.18, 12.44], [8.7, 6.95, 12.46], [11.55, 6.98, 12.47], [5.87, 0.05, 13.84], [10.11, 4.85, 13.84], [8.58, 0.03, 13.84], [11.55, 6.98, 15.21], [8.69, 6.95, 15.22], [7.22, 2.18, 15.24], [8.65, 4.37, 16.41], [11.43, 4.56, 16.43], [13.02, 9.11, 16.44], [10.1, 6.6, 17.69], [8.66, 1.75, 17.71], [11.45, 1.66, 17.86], [7.22, 3.92, 18.91], [8.67, 8.71, 18.93], [11.55, 8.71, 18.93], [11.56, 6.1, 20.18], [8.66, 6.1, 20.17], [10.1, 1.32, 20.23], [10.11, 8.27, 21.39], [8.66, 3.5, 21.4], [11.56, 3.51, 21.4], [11.56, 0.88, 22.64], [8.66, 0.88, 22.64], [13.0, 5.67, 22.66], [8.66, 7.85, 23.84], [11.56, 7.85, 23.84], [10.11, 3.05, 23.88], [7.22, 0.47, 25.14], [8.66, 5.19, 25.14], [11.57, 5.19, 25.14], [1.45, 2.58, 11.66]], "top_of_the_easiest_route_A": [[7.22, 4.83, 0.0], [4.34, 7.4, 1.47], [4.34, 7.4, 26.21], [13.0, 4.83, 0.0], [10.11, 7.4, 1.47], [10.11, 7.4, 26.21], [8.64, 9.56, 0.0], [4.34, 4.7, 0.0], [5.81, 9.56, 0.0], [2.9, 2.57, 1.35], [5.77, 2.57, 1.35], [7.22, 7.4, 1.39], [7.22, 7.4, 26.29], [5.77, 2.57, 26.32], [2.9, 2.57, 26.32], [14.42, 9.56, 0.0], [10.11, 4.7, 0.0], [11.59, 9.56, 0.0], [8.68, 2.57, 1.35], [11.55, 2.57, 1.35], [13.0, 7.4, 1.39], [13.0, 7.4, 26.29], [11.55, 2.57, 26.32], [8.68, 2.57, 26.32], [4.33, 0.41, 2.6], [1.43, 3.05, 3.82], [4.32, 5.66, 5.02], [7.2, 8.28, 6.28], [1.42, 1.32, 7.5], [4.3, 3.94, 8.77], [7.18, 6.54, 9.95], [4.3, 9.17, 11.21], [4.28, 2.21, 12.34], [1.36, 4.76, 13.9], [4.41, 2.18, 15.3], [4.38, 9.18, 16.47], [7.28, 6.55, 17.66], [4.38, 3.91, 18.92], [1.48, 1.31, 20.19], [7.23, 8.3, 21.4], [4.35, 5.67, 22.65], [1.46, 3.05, 23.85], [4.34, 0.41, 25.07], [10.1, 0.41, 2.6], [7.21, 3.05, 3.82], [10.1, 5.66, 5.01], [12.98, 8.28, 6.28], [7.2, 1.31, 7.5], [10.08, 3.92, 8.73], [12.98, 6.55, 9.95], [10.07, 9.19, 11.15], [10.05, 2.18, 12.31], [7.19, 4.74, 13.8], [10.18, 2.33, 15.29], [10.18, 9.02, 16.42], [12.95, 6.51, 17.6], [10.16, 3.96, 18.84], [7.25, 1.3, 20.16], [13.04, 8.29, 21.41], [10.13, 5.66, 22.68], [7.24, 3.05, 23.85], [10.12, 0.41, 25.07], [5.78, 5.19, 2.54], [2.88, 5.19, 2.54], [1.44, 0.47, 2.55], [4.32, 3.05, 3.79], [5.77, 7.85, 3.84], [2.88, 7.85, 3.84], [7.2, 5.67, 5.03], [5.76, 0.88, 5.05], [2.87, 0.88, 5.05], [2.87, 3.5, 6.28], [5.75, 3.5, 6.28], [4.31, 8.28, 6.29], [4.3, 1.32, 7.5], [5.74, 6.1, 7.5], [2.87, 6.1, 7.5], [2.86, 8.72, 8.74], [5.74, 8.72, 8.74], [1.41, 3.92, 8.75], [5.74, 1.74, 9.96], [2.85, 1.76, 9.94], [4.29, 6.54, 10.01], [7.18, 9.12, 11.23], [5.74, 4.4, 11.25], [2.83, 4.42, 11.27], [1.38, 2.22, 12.38], [2.82, 7.02, 12.49], [5.74, 7.0, 12.46], [0.01, 0.06, 13.78], [4.31, 4.87, 13.81], [3.44, -2.17, 14.84], [5.76, 7.01, 15.19], [3.07, 6.96, 15.22], [1.54, 2.06, 15.14], [3.03, 4.4, 16.38], [5.78, 4.41, 16.4], [7.24, 9.18, 16.4], [4.37, 6.54, 17.69], [2.89, 1.74, 17.68], [5.84, 1.77, 17.7], [1.52, 3.92, 19.01], [2.92, 8.7, 18.92], [5.81, 8.71, 18.92], [5.8, 6.11, 20.16], [2.92, 6.11, 20.15], [4.37, 1.32, 20.17], [4.35, 8.28, 21.39], [2.93, 3.49, 21.41], [5.81, 3.5, 21.4], [5.8, 0.88, 22.63], [2.91, 0.88, 22.64], [7.23, 5.67, 22.67], [2.9, 7.85, 23.84], [5.79, 7.85, 23.84], [4.35, 3.05, 23.89], [1.45, 0.47, 25.13], [2.89, 5.19, 25.14], [5.79, 5.19, 25.14], [11.56, 5.19, 2.54], [8.65, 5.19, 2.54], [7.22, 0.47, 2.55], [10.1, 3.05, 3.79], [11.55, 7.85, 3.84], [8.65, 7.85, 3.84], [12.99, 5.67, 5.03], [11.54, 0.88, 5.04], [8.65, 0.88, 5.04], [8.64, 3.49, 6.27], [11.54, 3.49, 6.27], [10.09, 8.28, 6.28], [10.08, 1.31, 7.49], [11.53, 6.1, 7.49], [8.64, 6.1, 7.49], [8.63, 8.72, 8.72], [11.54, 8.72, 8.72], [7.18, 3.92, 8.74], [11.52, 1.75, 9.93], [8.62, 1.74, 9.94], [10.07, 6.54, 9.94], [12.96, 9.13, 11.22], [11.54, 4.38, 11.2], [8.59, 4.37, 11.18], [7.16, 2.17, 12.41], [8.65, 7.0, 12.36], [11.47, 6.97, 12.34], [5.78, -0.0, 13.83], [10.04, 4.84, 13.47], [8.64, 0.02, 13.83], [10.44, 5.77, 15.89], [8.44, 7.16, 14.97], [7.27, 2.14, 15.17], [8.44, 4.22, 16.48], [12.02, 3.98, 16.6], [13.09, 9.2, 16.52], [10.12, 6.73, 18.18], [8.7, 1.73, 17.7], [11.6, 1.63, 17.71], [7.24, 3.93, 18.94], [8.64, 8.77, 18.96], [11.64, 8.77, 18.95], [11.64, 6.08, 20.24], [8.63, 6.07, 20.24], [10.14, 1.34, 20.17], [10.13, 8.26, 21.37], [8.7, 3.5, 21.38], [11.57, 3.49, 21.4], [11.58, 0.88, 22.63], [8.68, 0.88, 22.63], [13.03, 5.67, 22.66], [8.68, 7.85, 23.84], [11.57, 7.85, 23.84], [10.12, 3.05, 23.89], [7.23, 0.47, 25.13], [8.67, 5.19, 25.14], [11.58, 5.19, 25.14], [2.84, 0.11, 13.71]]}, "run_times": ["search for forms and paths on the learned potential PET-MAD (177 atoms): 3,277 s on 16 vCPUs (AMD EPYC).", "r²SCAN relaxations of forms, paths and saddles in the DFT code, 26 runs (109 to 177 atoms): 60 to 1,721 s each on 8 vCPUs (AMD EPYC, Intel Xeon).", "search for forms and paths on the learned potential PET-MAD, 12 runs (109 to 177 atoms): 2 to 801 s each on 8 vCPUs (AMD EPYC, Intel Xeon).", "r²SCAN single point, with a search for lower electronic states, in the DFT code, 10 runs (177 atoms): 33 to 39 s each on one H200.", "PBEsol stresses of the perfect crystal, for its lattice, in the DFT code (4 atoms): 5 s on 16 vCPUs (AMD EPYC).", "PBEsol single point, with a search for lower electronic states, in the DFT code, 5 runs (177 atoms): 16 s each on one H200.", "RPBE stresses of the perfect crystal, for its lattice, in the DFT code (4 atoms): 5 s on 16 vCPUs (AMD EPYC).", "RPBE single point, with a search for lower electronic states, in the DFT code, 5 runs (177 atoms): 17 to 20 s each on one H200.", "r²SCAN single point, with a search for lower electronic states, in the DFT code (176 atoms): 770 s on 16 vCPUs (AMD EPYC).", "PBEsol single point, with a search for lower electronic states, in the DFT code (176 atoms): 341 s on 16 vCPUs (AMD EPYC).", "RPBE single point, with a search for lower electronic states, in the DFT code (176 atoms): 274 s on 16 vCPUs (AMD EPYC).", "r²SCAN single point, with a search for lower electronic states, in the DFT code, 4 runs (108 to 109 atoms): 149 to 346 s each on 8 vCPUs (AMD EPYC).", "PBEsol single point, with a search for lower electronic states, in the DFT code, 3 runs (108 to 109 atoms): 85 to 124 s each on 8 vCPUs (AMD EPYC).", "RPBE single point, with a search for lower electronic states, in the DFT code, 3 runs (108 to 109 atoms): 95 to 136 s each on 8 vCPUs (AMD EPYC)."]}